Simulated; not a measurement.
{"formula": "FrK2Ag3Sb2", "space_group": "R-3m", "property": "relaxed structure and formation energy", "method": {"name": "r²SCAN+rVV10", "program": "dft", "known_error": "On compounds with a large volume per atom in our tests, it missed measured formation enthalpies by 0.06 eV per atom and volumes by 1.7% on average."}, "notes": ["A learned potential took the relaxation's first steps, and DFT finished it. No distortion of lower symmetry was looked for, except any that an order of spins or orbitals brings, so the crystal may be unstable against one.", "The values with spin–orbit coupling rest on a further run, with no atom moved. All the others leave it out.", "The hull is built from a list of measured and predicted phases of these elements, in the same method. Most of those were relaxed by a learned potential and then loosely by DFT, which in a few left the potential's cell as it was.", "Our list of phases has no other structure of this formula, so none was compared.", "Nearly all the compounds of Fr from which the hull is built are copies of like elements' compounds, so a missing competing phase is likelier than usual.", "Francium has no stable isotope, so this crystal is radioactive.", "The gap in r²SCAN+rVV10 is typically 20 to 30% too narrow, by our tests.", "With spin–orbit coupling a gap in r²SCAN+rVV10 is usually too narrow, so it needn't be nearer the real one than the gap without."], "structure": {"cell": {"a": 6.236, "c": 22.979}, "sites": [["Fr", "3a", 0, 0, 0], ["K", "6c", 0, 0, 0.4138], ["Ag", "9d", 0.5, 0, 0.5], ["Sb", "6c", 0, 0, 0.2546]], "relaxed_in": "r²SCAN+rVV10", "before_relaxation": {"source": "a guess, made by putting other elements into another crystal's structure, with its cell estimated from like compounds, by learned potentials and a fit to DFT's volumes", "space_group": "R-3m", "cell": {"a": 6.353, "c": 22.96}, "sites": [["Fr", "3a", 0, 0, 0], ["K", "6c", 0, 0, 0.413], ["Ag", "9d", 0.5, 0, 0.5], ["Sb", "6c", 0, 0, 0.2546]]}}, "values": {"formation_energy_eV_per_atom": -0.407, "energy_above_hull_meV_per_atom": 0, "band_gap_eV": 1.27, "gap_is_direct": true, "least_direct_gap_eV": 1.27, "density_g_per_cm3": 5.59, "volume_Å3_per_atom": 32.24, "magnetic_order": "none", "formation_energy_with_spin_orbit_eV_per_atom": -0.408, "band_gap_with_spin_orbit_eV": 1.12, "least_direct_gap_with_spin_orbit_eV": 1.12, "dimensions_of_bonding": 3, "is_polar": false, "nearest_neighbours_Å": {"Ag–Sb": 2.71, "K–Sb": 3.6, "Fr–Sb": 4.03}, "neighbours": {"Fr": "6 Sb at 4.03 Å, 6 K at 4.05 Å and 6 Ag at 4.23 Å", "K": "4 Sb (3 at 3.60 and 1 at 3.66 Å), 6 Ag at 3.69 Å, 1 K at 3.96 Å and 3 Fr at 4.05 Å", "Ag": "2 Sb at 2.71 Å (180° apart), 4 Ag at 3.12 Å, 4 K at 3.69 Å and 2 Fr at 4.23 Å", "Sb": "3 Ag at 2.71 Å, 4 K (3 at 3.60 and 1 at 3.66 Å) and 3 Fr at 4.03 Å"}, "lowest_mixture_of_other_formulas": [{"formula": "K3Ag3Sb2", "space_group": "R-3m", "share_of_atoms": 0.667, "formation_energy_eV_per_atom": -0.398, "structure_is_by_analogy": true}, {"formula": "Fr3Ag3Sb2", "space_group": "R-3m", "share_of_atoms": 0.333, "formation_energy_eV_per_atom": -0.371, "structure_is_by_analogy": true}], "energy_above_that_mixture_meV_per_atom": -18}, "notes_on_the_results": {"notes": ["The formation energy is relative to bcc Fr (a calculated form, as the solid has never been made), bcc K, fcc Ag and rhombohedral Sb.", "The relaxed crystal is itself among the listed phases, one built by analogy with a form of CsK₂Ag₃Sb₂.", "No moments survive from a start with parallel spins.", "The band gap is direct, at the zone-boundary point k = (0, 0, 1.5). Here k is in the reciprocal axes of the conventional cell."]}, "run_times": {"relaxation_and_ground_state": ["The learned potential PET-MAD, first guess at the structure, which DFT may not use (8 atoms): 12 s on 4 vCPUs (AMD EPYC).", "r²SCAN+rVV10 single point, 3 runs (8 atoms): from 17 s (25 k-points) to 47 s (36 k-points, spin-polarised) on 4 vCPUs, summing to 88 s.", "r²SCAN+rVV10 relaxation (8 atoms, 36 k-points, 7 steps): 78 s on 4 vCPUs (AMD EPYC).", "r²SCAN+rVV10 single point with band energies, 2 runs (8 atoms, 49 k-points): 27 s (bands at 48 k-points) and 33 s (bands at 26 k-points) on 4 vCPUs.", "r²SCAN+rVV10+SOC single point with band energies, 2 runs (8 atoms, 25 k-points): 32 s (bands at 9 k-points) and 82 s (with a search for the band edges over many further k-points) on 16 vCPUs (AMD EPYC).", "Together these used 46 vCPU-minutes."]}}